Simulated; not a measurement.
{"material": "Fm-3m LiCl(100) on P6₃/mmc MoTe₂(0001)", "family": "junctions of semiconductors and insulators", "design": {"substrate": "MoTe2", "film": "LiCl", "fit": 1}, "method": "One abrupt interface between two stoichiometric slabs in vacuum, at 0 K, with the film strained to the substrate. Each crystal was relaxed beforehand in r²SCAN+rVV10 in VASP. The learned potential PET-MAD ranked its faces and endings, and with D3 chose the arrangement, and but for a ferromagnet set the film's thinning and inner displacements and each slab's far face, which DFT holds as they are. r²SCAN+rVV10 in our DFT code (PAW, 480 eV, dipole correction) relaxed up to 6 Å on each side of the interface, and the same atoms of each slab alone, for up to three pairs of endings. The values are those of the pair with the highest work of separation less what its two cuts cost in the potential. Band edges are those of the unstrained bulk crystals in HSE06, plus any spin–orbit shift from r²SCAN in VASP, lined up by the atoms' potentials in each slab's middle, and followed to the interface along any field there.", "check_against_measurements": {"summary": "The valence offsets were compared with published measurements on 103 pairs, whatever face was measured, and the conduction offsets on 40, many of them derived from measured gaps. They were 0.91 and 0.93 eV off (root mean square). Half of the valence offsets were within 0.38 eV, but 19 missed by over 1 eV, and the worst by 3.9 eV. Sorted afterwards, those with a face that is said to be made neutral by a partly filled plane, or with a warning of a field, did no better than predicting no change, and those with a gap of over 6 eV were about 1.2 eV off. The work and the dipole are unchecked. About a fifth of the library was added after this comparison: most of its magnets, ordered alloys and semimetals, every crystal of over 24 atoms, and those with Pr, Nd or a noble gas.", "properties": {"valence offset": {"bar": "missed, with a mean error in a change of 0.92 eV, against a bar of 0.35 and 1.76 for predicting no change", "least_change_taken_as_resolved": "0.95 eV"}, "conduction offset": {"bar": "missed, with a mean error in a change of 0.70 eV, against a bar of 0.35 and 1.42 for predicting no change", "least_change_taken_as_resolved": "0.95 eV"}}}, "known_limit": "Our DFT code often warns that a k-mesh, which is shifted off Γ, lacks the crystal's symmetry. For 107 bulk crystals with that warning, the HSE06 gaps were within 0.1 eV of VASP's. Its effect on the slabs is untested.", "warnings": ["Nothing tests whether the two crystals would react, or whether this interface could be grown. Other faces, endings or oxygen contents can give very different values."], "substrate": {"formula": "MoTe2", "space_group": "P6_3/mmc", "lattice_lengths_A": [3.546, 3.546, 14.239], "face": "(0001)", "cells_in_the_ending": 1, "outer_planes_before_relaxing": "Te, Mo at 1.8 Å", "hse06_gap_eV": 1.21, "spin_orbit_coupling_included": true, "bare_ionisation_energy_eV": 5.14, "bare_electron_affinity_eV": 3.93}, "film": {"formula": "LiCl", "space_group": "Fm-3m", "lattice_lengths_A": [5.083, 5.083, 5.083], "face": "(100)", "cells_in_the_ending": 1, "outer_planes_before_relaxing": "LiCl, LiCl at 2.5 Å", "hse06_gap_eV": 7.89, "spin_orbit_coupling_included": false, "bare_ionisation_energy_eV": 7.86, "bare_electron_affinity_eV": -0.03}, "fit": "5 cells of LiCl(100) on 6 of MoTe₂(0001), with [011] along [11-20], in 65.3 Å² and 152 atoms; the film is strained by +2.5% and −1.3% in the plane and −0.2% along its normal", "values": {"valence_offset_eV": -2.64, "conduction_offset_eV": 4.04, "work_of_separation_J_per_m2": 0.23, "shortest_distance_across_A": 3.57, "interface_dipole_eV": 0.08, "alignment": "straddling (type I), with the lower conduction edge in MoTe₂ and the higher valence edge in MoTe₂"}, "standard_errors": {}, "definitions": {"valence_offset_eV": "The film's valence edge less the substrate's.", "conduction_offset_eV": "The film's conduction edge less the substrate's.", "work_of_separation_J_per_m2": "The energy to part the interface into two relaxed slabs, with the film still strained.", "shortest_distance_across_A": "The shortest distance between an atom of the substrate and one of the film.", "interface_dipole_eV": "How far joining raises the film's levels against the substrate's, from where a common vacuum level puts them."}, "search": ["the learned potential PET-MAD, with D3's dispersion, relaxed 32 placings, and has a work of separation of 0.31 J/m² for this one", "MoTe₂ ends, before relaxing and in one cell of its face, in Te, Mo at 1.8 Å", "LiCl ends, before relaxing and in one cell of its face, in LiCl, LiCl at 2.5 Å"], "other_endings": [], "bonding": "shortest distance across 3.57 Å (Li–Te, the film's atom first); contacts within 1.17 times their covalent radii and 0.7 Å of both atoms' shortest: none", "structure": {"cell_A": [[3.546, 0.0, 0.0], [0.0, 18.425, 0.0], [0.0, 0.0, 60.48]], "symbols": "Te Mo Te Te Mo Te Te Mo Te Te Mo Te Te Mo Te Te Mo Te Te Mo Te Te Mo Te Te Mo Te Te Mo Te Te Mo Te Te Mo Te Te Mo Te Te Mo Te Te Mo Te Te Mo Te Te Mo Te Te Mo Te Te Mo Te Te Mo Te Te Mo Te Te Mo Te Te Mo Te Te Mo Te Li Cl Li Cl Li Cl Li Cl Li Cl Li Cl Li Cl Li Cl Li Cl Li Cl Li Cl Li Cl Li Cl Li Cl Li Cl Li Cl Li Cl Li Cl Li Cl Li Cl Li Cl Li Cl Li Cl Li Cl Li Cl Li Cl Li Cl Li Cl Li Cl Li Cl Li Cl Li Cl Li Cl Li Cl Li Cl Li Cl Li Cl Li Cl Li Cl Li Cl", "substrate_atoms": 72, "positions_from_the_learned_potential_A": [[1.77, 1.02, 7.18], [3.54, 2.05, 8.97], [1.77, 1.02, 10.76], [0.0, 2.05, 14.24], [1.77, 1.02, 16.03], [0.0, 2.05, 17.83], [1.77, 1.02, 21.36], [0.0, 2.05, 23.15], [1.77, 1.02, 24.95], [3.54, 2.03, 28.39], [1.77, 1.03, 30.2], [3.54, 2.07, 31.98], [3.54, 4.09, 7.18], [1.77, 5.12, 8.97], [3.54, 4.09, 10.76], [1.77, 5.12, 14.24], [3.55, 4.09, 16.03], [1.77, 5.12, 17.83], [3.55, 4.09, 21.36], [1.77, 5.12, 23.15], [3.55, 4.09, 24.95], [1.77, 5.13, 28.38], [0.0, 4.09, 30.16], [1.77, 5.1, 31.95], [1.77, 7.17, 7.18], [3.54, 8.19, 8.97], [1.77, 7.16, 10.76], [3.55, 8.19, 14.24], [1.77, 7.17, 16.03], [3.55, 8.19, 17.83], [1.77, 7.17, 21.36], [3.55, 8.19, 23.15], [1.77, 7.17, 24.95], [0.0, 8.22, 28.41], [1.77, 7.17, 30.19], [0.0, 8.16, 32.0], [3.54, 10.24, 7.18], [1.77, 11.26, 8.97], [3.54, 10.24, 10.76], [1.77, 11.26, 14.24], [3.55, 10.24, 16.03], [1.77, 11.26, 17.83], [3.55, 10.24, 21.36], [1.77, 11.26, 23.15], [3.55, 10.24, 24.95], [1.77, 11.28, 28.47], [0.0, 10.23, 30.25], [1.78, 11.23, 32.05], [1.77, 13.31, 7.18], [3.54, 14.33, 8.97], [1.77, 13.31, 10.76], [3.55, 14.33, 14.24], [1.77, 13.31, 16.03], [3.55, 14.33, 17.83], [1.77, 13.31, 21.36], [3.55, 14.33, 23.15], [1.77, 13.31, 24.95], [3.55, 14.32, 28.49], [1.77, 13.31, 30.29], [3.54, 14.35, 32.09], [3.54, 16.38, 7.18], [1.77, 17.4, 8.97], [3.54, 16.38, 10.76], [1.77, 17.4, 14.24], [3.55, 16.38, 16.03], [1.77, 17.4, 17.83], [3.55, 16.38, 21.36], [1.77, 17.4, 23.15], [3.55, 16.38, 24.95], [1.77, 17.38, 28.45], [3.54, 16.38, 30.26], [1.77, 17.45, 32.03], [1.75, 12.63, 53.13], [3.53, 14.46, 53.3], [3.53, 14.47, 50.77], [1.75, 12.62, 50.71], [1.75, 12.62, 48.2], [3.52, 14.46, 48.2], [3.52, 14.46, 45.66], [1.75, 12.62, 45.66], [1.75, 12.62, 43.13], [3.52, 14.46, 43.13], [3.52, 14.46, 40.59], [1.75, 12.62, 40.59], [1.75, 12.63, 38.05], [3.53, 14.46, 38.07], [3.52, 14.46, 35.66], [1.76, 12.63, 35.49], [1.75, 8.94, 53.13], [3.53, 10.78, 53.3], [3.53, 10.79, 50.77], [1.75, 8.93, 50.71], [1.75, 8.94, 48.2], [3.52, 10.78, 48.2], [3.52, 10.78, 45.66], [1.75, 8.94, 45.66], [1.75, 8.94, 43.13], [3.52, 10.78, 43.13], [3.52, 10.78, 40.59], [1.75, 8.94, 40.59], [1.75, 8.95, 38.06], [3.53, 10.78, 38.06], [3.51, 10.79, 35.67], [1.75, 8.95, 35.45], [1.75, 5.26, 53.13], [3.53, 7.09, 53.3], [3.53, 7.1, 50.77], [1.75, 5.25, 50.71], [1.75, 5.25, 48.2], [3.52, 7.09, 48.2], [3.52, 7.09, 45.66], [1.75, 5.25, 45.66], [1.75, 5.25, 43.13], [3.52, 7.09, 43.13], [3.52, 7.09, 40.59], [1.75, 5.25, 40.59], [1.75, 5.26, 38.06], [3.53, 7.11, 38.07], [3.52, 7.11, 35.68], [1.76, 5.25, 35.54], [1.75, 1.57, 53.13], [3.53, 3.41, 53.3], [3.53, 3.42, 50.77], [1.75, 1.56, 50.71], [1.75, 1.57, 48.2], [3.52, 3.41, 48.2], [3.52, 3.41, 45.66], [1.75, 1.57, 45.66], [1.75, 1.57, 43.13], [3.52, 3.41, 43.13], [3.52, 3.41, 40.59], [1.75, 1.57, 40.59], [1.75, 1.56, 38.05], [3.52, 3.39, 38.07], [3.53, 3.41, 35.68], [1.75, 1.55, 35.45], [1.75, 16.31, 53.13], [3.53, 18.15, 53.3], [3.53, 18.16, 50.77], [1.75, 16.3, 50.71], [1.75, 16.31, 48.2], [3.52, 18.15, 48.2], [3.52, 18.15, 45.66], [1.75, 16.31, 45.66], [1.75, 16.31, 43.13], [3.52, 18.15, 43.13], [3.52, 18.15, 40.59], [1.75, 16.31, 40.59], [1.76, 16.3, 38.06], [3.52, 18.14, 38.06], [3.53, 18.14, 35.67], [1.75, 16.28, 35.49]], "relaxed_positions_A": [[1.77, 1.02, 7.18], [3.54, 2.05, 8.97], [1.77, 1.02, 10.76], [0.0, 2.05, 14.24], [1.77, 1.02, 16.03], [0.0, 2.05, 17.83], [1.77, 1.02, 21.36], [0.0, 2.05, 23.15], [1.77, 1.02, 24.95], [3.55, 2.03, 28.38], [1.77, 1.03, 30.19], [3.55, 2.08, 31.96], [3.54, 4.09, 7.18], [1.77, 5.12, 8.97], [3.54, 4.09, 10.76], [1.77, 5.12, 14.24], [3.55, 4.09, 16.03], [1.77, 5.12, 17.83], [3.55, 4.09, 21.36], [1.77, 5.12, 23.15], [3.55, 4.09, 24.95], [1.77, 5.13, 28.35], [0.0, 4.09, 30.14], [1.77, 5.1, 31.93], [1.77, 7.17, 7.18], [3.54, 8.19, 8.97], [1.77, 7.16, 10.76], [3.55, 8.19, 14.24], [1.77, 7.17, 16.03], [3.55, 8.19, 17.83], [1.77, 7.17, 21.36], [3.55, 8.19, 23.15], [1.77, 7.17, 24.95], [0.0, 8.22, 28.39], [1.77, 7.16, 30.17], [0.0, 8.14, 31.98], [3.54, 10.24, 7.18], [1.77, 11.26, 8.97], [3.54, 10.24, 10.76], [1.77, 11.26, 14.24], [3.55, 10.24, 16.03], [1.77, 11.26, 17.83], [3.55, 10.24, 21.36], [1.77, 11.26, 23.15], [3.55, 10.24, 24.95], [1.77, 11.28, 28.46], [0.0, 10.23, 30.23], [1.77, 11.23, 32.04], [1.77, 13.31, 7.18], [3.54, 14.33, 8.97], [1.77, 13.31, 10.76], [3.55, 14.33, 14.24], [1.77, 13.31, 16.03], [3.55, 14.33, 17.83], [1.77, 13.31, 21.36], [3.55, 14.33, 23.15], [1.77, 13.31, 24.95], [3.55, 14.32, 28.49], [1.77, 13.31, 30.28], [3.55, 14.34, 32.07], [3.54, 16.38, 7.18], [1.77, 17.4, 8.97], [3.54, 16.38, 10.76], [1.77, 17.4, 14.24], [3.55, 16.38, 16.03], [1.77, 17.4, 17.83], [3.55, 16.38, 21.36], [1.77, 17.4, 23.15], [3.55, 16.38, 24.95], [1.77, 17.38, 28.44], [3.55, 16.38, 30.26], [1.77, 17.45, 32.02], [1.75, 12.63, 53.16], [3.53, 14.46, 53.34], [3.53, 14.47, 50.81], [1.75, 12.62, 50.74], [1.75, 12.62, 48.23], [3.52, 14.46, 48.23], [3.52, 14.46, 45.7], [1.75, 12.62, 45.7], [1.75, 12.62, 43.16], [3.52, 14.46, 43.16], [3.52, 14.46, 40.63], [1.75, 12.62, 40.63], [1.75, 12.63, 38.05], [3.53, 14.46, 38.11], [3.53, 14.46, 35.64], [1.75, 12.64, 35.54], [1.75, 8.94, 53.16], [3.53, 10.78, 53.34], [3.53, 10.79, 50.81], [1.75, 8.93, 50.74], [1.75, 8.94, 48.23], [3.52, 10.78, 48.23], [3.52, 10.78, 45.7], [1.75, 8.94, 45.7], [1.75, 8.94, 43.16], [3.52, 10.78, 43.16], [3.52, 10.78, 40.63], [1.75, 8.94, 40.63], [1.75, 8.95, 38.05], [3.53, 10.78, 38.11], [3.52, 10.79, 35.67], [1.75, 8.95, 35.52], [1.75, 5.26, 53.16], [3.53, 7.09, 53.34], [3.53, 7.1, 50.81], [1.75, 5.25, 50.74], [1.75, 5.25, 48.23], [3.52, 7.09, 48.23], [3.52, 7.09, 45.7], [1.75, 5.25, 45.7], [1.75, 5.25, 43.16], [3.52, 7.09, 43.16], [3.52, 7.09, 40.63], [1.75, 5.25, 40.63], [1.75, 5.26, 38.06], [3.53, 7.11, 38.11], [3.52, 7.12, 35.67], [1.75, 5.26, 35.59], [1.75, 1.57, 53.16], [3.53, 3.41, 53.34], [3.53, 3.42, 50.81], [1.75, 1.56, 50.74], [1.75, 1.57, 48.23], [3.52, 3.41, 48.23], [3.52, 3.41, 45.7], [1.75, 1.57, 45.7], [1.75, 1.57, 43.16], [3.52, 3.41, 43.16], [3.52, 3.41, 40.63], [1.75, 1.57, 40.63], [1.75, 1.56, 38.05], [3.53, 3.4, 38.11], [3.53, 3.4, 35.68], [1.76, 1.55, 35.52], [1.75, 16.31, 53.16], [3.53, 18.15, 53.34], [3.53, 18.16, 50.81], [1.75, 16.3, 50.74], [1.75, 16.31, 48.23], [3.52, 18.15, 48.23], [3.52, 18.15, 45.7], [1.75, 16.31, 45.7], [1.75, 16.31, 43.16], [3.52, 18.15, 43.16], [3.52, 18.15, 40.63], [1.75, 16.31, 40.63], [1.75, 16.29, 38.05], [3.53, 18.15, 38.11], [3.53, 18.14, 35.67], [1.75, 16.29, 35.56]], "largest_force_eV_per_A": 0.051}, "run_times": ["structure search with the learned potential PET-MAD and D3 (152 atoms): 139 s on 16 vCPUs (AMD EPYC).", "r²SCAN+rVV10 potentials and edges of a bulk crystal in our DFT code, 2 runs (2 to 6 atoms): 4 to 7 s each on 16 vCPUs (AMD EPYC).", "HSE06 band edges of a bulk crystal in our DFT code, 2 runs (2 to 6 atoms): 4 to 31 s each on 16 vCPUs (AMD EPYC, Intel Xeon).", "r²SCAN+rVV10 relaxation of a slab in our DFT code, 3 runs (72 to 152 atoms): 33 to 413 s each on 16 vCPUs (AMD EPYC).", "r²SCAN+rVV10 single point of a slab in our DFT code, 3 runs (72 to 152 atoms): 51 to 281 s each on 16 vCPUs (AMD EPYC, Intel Xeon)."]}